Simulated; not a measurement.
{"series": "Substitutional Cr at the 1/2⟨111⟩ 71° mixed dislocation in bcc elements", "what_changes": "the host", "about": "These values are gathered from the members' own records, and the series may have further members that aren't given here. A pair of members is compared in the methods that have both. The methods disagree on it if two put it in opposite orders, each by more than any stated margin, and it's otherwise too close to tell if one is within that margin. Signs are counted likewise. A percentage is null where the mean size is within the margin. Agreement between methods doesn't show that they're right.", "quantities": [{"quantity": "the binding energy at the best place found, in eV (positive for attraction)", "methods_and_checks": ["Plane-wave PAW DFT, on periodic arrays of dislocations 1 to 4 nm apart. PBEsol relaxed the structures, or RPBE those of Fe, Co and Ni, and the other methods are single points. This kind of calculation narrowly missed its check against measurements. r²SCAN gave 9 of 13 bindings within a factor of 1.5 (median error 18%), while H in Al, N in Fe, O in Ta and Ag in Al were 36 to 70% too weak. Differences between like cases had 13 of 16 signs right, but a median error of 53%, where 50% was allowed. That covers only the hosts Al, Fe, Ni, Cu, Ag, Ta and W."], "members": [{"member": "Nb", "note": "Its record lists doubts.", "PBEsol": 0.6, "r²SCAN": 0.44, "RPBE": 0.55}, {"member": "Mo", "PBEsol": 0.73, "r²SCAN": 0.72, "RPBE": 0.65}, {"member": "Ta", "PBEsol": 0.7, "r²SCAN": 0.67, "RPBE": 0.64}, {"member": "W", "PBEsol": 0.94, "r²SCAN": 0.93, "RPBE": 0.85}], "agreement": {"margin": 0.03, "all methods": {"on_each_member's_sign": {"agree": 4, "disagree": 0}, "on_each_pair's_order": {"agree": 5, "disagree": 0, "too_close_to_tell": 1}}, "r²SCAN against PBEsol": {"on_each_member's_sign": {"agree": 4, "disagree": 0}, "on_each_pair's_order": {"agree": 5, "disagree": 0, "too_close_to_tell": 1}, "mean_difference": -0.0525, "mean_absolute_difference_as_percent_of_the_mean_size": 7.1, "mean_absolute_difference_in_changes_between_members_as_percent_of_their_mean_size": 44.8}, "RPBE against PBEsol": {"on_each_member's_sign": {"agree": 4, "disagree": 0}, "on_each_pair's_order": {"agree": 5, "disagree": 0, "too_close_to_tell": 1}, "mean_difference": -0.07, "mean_absolute_difference_as_percent_of_the_mean_size": 9.4, "mean_absolute_difference_in_changes_between_members_as_percent_of_their_mean_size": 13.3}}}]}